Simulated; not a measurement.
{"series": "Diffusion of the Al vacancy along grain boundaries of RuAl (CsCl type)", "what_changes": "the boundary", "about": "These values are gathered from the members' own records, and the series may have further members that aren't given here. A pair of members is compared in the methods that have both. The methods disagree on it if two put it in opposite orders, each by more than any stated margin, and it's otherwise too close to tell if one is within that margin. Signs are counted likewise. A percentage is null where the mean size is within the margin. Agreement between methods doesn't show that they're right.", "quantities": [{"quantity": "migration barrier in the easiest direction, in eV", "methods_and_checks": ["r²SCAN forms and saddles in the DFT code, from a learned potential's search, with the other methods as single points on those structures, scaled to their own lattices. They're at 0 K, with one defect in a small periodic cell. Each migration barrier counts from the lowest state in its own cell, so a boundary that binds the mover can have a higher one than the crystal and still carry more. A migration barrier leaves out the cost of forming the defect. Antisites weren't sought beside a guest, while one of the host's own defects stands for any small group that was found with that atom less or more. Too few measurements could be compared to pass or fail our migration barriers in conducting compounds. The mean error of r²SCAN was 1.56 eV for 3 loosely measured activation energies of guests in films of TiN (205% of their size, with all of ours too high). Such measurements disagree widely, and a film may have open gaps between its grains."], "members": [{"member": "Σ3 (112)[1-10] symmetric tilt boundary", "note": "At the boundary its lowest form is Ru on Al and an empty site of Ru, which in r²SCAN is 1.30 eV under the lowest listed one with no antisite. In the perfect crystal its lowest form is Ru on Al and an empty site of Ru, which in r²SCAN is 0.76 eV under the lowest listed one with no antisite.", "r²SCAN": 3.03, "PBEsol": 3.06, "RPBE": 2.8}, {"member": "Σ5 (210)[001] symmetric tilt boundary", "note": "At the boundary its lowest form is Ru on Al and an empty site of Ru, which in r²SCAN is 0.52 eV under the lowest listed one with no antisite. In the perfect crystal its lowest form is Ru on Al and an empty site of Ru, which in r²SCAN is 0.76 eV under the lowest listed one with no antisite.", "r²SCAN": 1.58, "PBEsol": 1.55, "RPBE": 1.35}, {"member": "Σ5 (310)[001] symmetric tilt boundary", "note": "At the boundary its lowest form is Ru on Al and an empty site of Ru, which in r²SCAN is 0.07 eV under the lowest listed one with no antisite. In the perfect crystal its lowest form is Ru on Al and an empty site of Ru, which in r²SCAN is 0.76 eV under the lowest listed one with no antisite.", "r²SCAN": 0.45, "PBEsol": 0.26, "RPBE": 0.3}, {"member": "Σ7 (321)[-111] symmetric tilt boundary", "note": "At the boundary its lowest form is Ru on Al and an empty site of Ru, which in r²SCAN is 0.50 eV under the lowest listed one with no antisite. In the perfect crystal its lowest form is Ru on Al and an empty site of Ru, which in r²SCAN is 0.76 eV under the lowest listed one with no antisite.", "r²SCAN": 2.63, "PBEsol": 2.75, "RPBE": 2.48}, {"member": "Σ3 (111)[1-10] symmetric tilt boundary", "note": "At the boundary its lowest form is Ru on Al and an empty site of Ru, which in r²SCAN is 0.16 eV under the lowest listed one with no antisite. In the perfect crystal its lowest form is Ru on Al and an empty site of Ru, which in r²SCAN is 0.76 eV under the lowest listed one with no antisite.", "r²SCAN": 2.07, "PBEsol": 2.32, "RPBE": 1.97}, {"member": "Σ9 (221)[1-10] symmetric tilt boundary", "note": "At the boundary its lowest form is Ru on Al and an empty site of Ru, which in r²SCAN is 0.08 eV under the lowest listed one with no antisite. In the perfect crystal its lowest form is Ru on Al and an empty site of Ru, which in r²SCAN is 0.76 eV under the lowest listed one with no antisite.", "r²SCAN": 1.62, "PBEsol": 1.66, "RPBE": 1.49}], "agreement": {"margin": 0.05, "all methods": {"on_each_member's_sign": {"agree": 6, "disagree": 0}, "on_each_pair's_order": {"agree": 14, "disagree": 0, "too_close_to_tell": 1}}, "PBEsol against r²SCAN": {"on_each_member's_sign": {"agree": 6, "disagree": 0}, "on_each_pair's_order": {"agree": 14, "disagree": 0, "too_close_to_tell": 1}, "mean_difference": 0.0367, "mean_absolute_difference_as_percent_of_the_mean_size": 5.8, "mean_absolute_difference_in_changes_between_members_as_percent_of_their_mean_size": 16.1}, "RPBE against r²SCAN": {"on_each_member's_sign": {"agree": 6, "disagree": 0}, "on_each_pair's_order": {"agree": 14, "disagree": 0, "too_close_to_tell": 1}, "mean_difference": -0.165, "mean_absolute_difference_as_percent_of_the_mean_size": 8.7, "mean_absolute_difference_in_changes_between_members_as_percent_of_their_mean_size": 5.8}}}, {"quantity": "segregation energy of the lowest state, in eV (negative where it's bound)", "methods_and_checks": ["r²SCAN forms and saddles in the DFT code, from a learned potential's search, with the other methods as single points on those structures, scaled to their own lattices. They're at 0 K, with one defect in a small periodic cell. Each migration barrier counts from the lowest state in its own cell, so a boundary that binds the mover can have a higher one than the crystal and still carry more. A migration barrier leaves out the cost of forming the defect. Antisites weren't sought beside a guest, while one of the host's own defects stands for any small group that was found with that atom less or more. Too few measurements could be compared to pass or fail our migration barriers in conducting compounds. The mean error of r²SCAN was 1.56 eV for 3 loosely measured activation energies of guests in films of TiN (205% of their size, with all of ours too high). Such measurements disagree widely, and a film may have open gaps between its grains. "], "members": [{"member": "Σ3 (112)[1-10] symmetric tilt boundary", "note": "At the boundary its lowest form is Ru on Al and an empty site of Ru, which in r²SCAN is 1.30 eV under the lowest listed one with no antisite. In the perfect crystal its lowest form is Ru on Al and an empty site of Ru, which in r²SCAN is 0.76 eV under the lowest listed one with no antisite. For the Al vacancy, in the perfect crystal: the final single point at its lowest form is magnetic, which lowers it by 0.44 eV in r²SCAN, 0.11 eV in PBEsol and 0.19 eV in RPBE, and it wasn't relaxed in that state. For the Al vacancy, in the perfect crystal: the final single point at its highest point in any direction is magnetic, which lowers it by 0.10 eV in r²SCAN, and it wasn't relaxed in that state.", "r²SCAN": -1.18, "PBEsol": -1.21, "RPBE": -1.11}, {"member": "Σ5 (210)[001] symmetric tilt boundary", "note": "At the boundary its lowest form is Ru on Al and an empty site of Ru, which in r²SCAN is 0.52 eV under the lowest listed one with no antisite. In the perfect crystal its lowest form is Ru on Al and an empty site of Ru, which in r²SCAN is 0.76 eV under the lowest listed one with no antisite. For the Al vacancy, in the perfect crystal: the final single point at its lowest form is magnetic, which lowers it by 0.44 eV in r²SCAN, 0.11 eV in PBEsol and 0.19 eV in RPBE, and it wasn't relaxed in that state. For the Al vacancy, in the perfect crystal: the final single point at its highest point in any direction is magnetic, which lowers it by 0.10 eV in r²SCAN, and it wasn't relaxed in that state.", "r²SCAN": -1.03, "PBEsol": -1.19, "RPBE": -1.03}, {"member": "Σ5 (310)[001] symmetric tilt boundary", "note": "At the boundary its lowest form is Ru on Al and an empty site of Ru, which in r²SCAN is 0.07 eV under the lowest listed one with no antisite. In the perfect crystal its lowest form is Ru on Al and an empty site of Ru, which in r²SCAN is 0.76 eV under the lowest listed one with no antisite. For the Al vacancy, in the perfect crystal: the final single point at its lowest form is magnetic, which lowers it by 0.44 eV in r²SCAN, 0.11 eV in PBEsol and 0.19 eV in RPBE, and it wasn't relaxed in that state. For the Al vacancy, in the perfect crystal: the final single point at its highest point in any direction is magnetic, which lowers it by 0.10 eV in r²SCAN, and it wasn't relaxed in that state.", "r²SCAN": -1.14, "PBEsol": -1.12, "RPBE": -1.11}, {"member": "Σ7 (321)[-111] symmetric tilt boundary", "note": "At the boundary its lowest form is Ru on Al and an empty site of Ru, which in r²SCAN is 0.50 eV under the lowest listed one with no antisite. In the perfect crystal its lowest form is Ru on Al and an empty site of Ru, which in r²SCAN is 0.76 eV under the lowest listed one with no antisite. For the Al vacancy, in the perfect crystal: the final single point at its lowest form is magnetic, which lowers it by 0.44 eV in r²SCAN, 0.11 eV in PBEsol and 0.19 eV in RPBE, and it wasn't relaxed in that state. For the Al vacancy, in the perfect crystal: the final single point at its highest point in any direction is magnetic, which lowers it by 0.10 eV in r²SCAN, and it wasn't relaxed in that state.", "r²SCAN": -1.51, "PBEsol": -1.58, "RPBE": -1.41}, {"member": "Σ3 (111)[1-10] symmetric tilt boundary", "note": "At the boundary its lowest form is Ru on Al and an empty site of Ru, which in r²SCAN is 0.16 eV under the lowest listed one with no antisite. In the perfect crystal its lowest form is Ru on Al and an empty site of Ru, which in r²SCAN is 0.76 eV under the lowest listed one with no antisite. For the Al vacancy, in the perfect crystal: the final single point at its lowest form is magnetic, which lowers it by 0.44 eV in r²SCAN, 0.11 eV in PBEsol and 0.19 eV in RPBE, and it wasn't relaxed in that state. For the Al vacancy, in the perfect crystal: the final single point at its highest point in any direction is magnetic, which lowers it by 0.10 eV in r²SCAN, and it wasn't relaxed in that state.", "r²SCAN": -1.11, "PBEsol": -1.34, "RPBE": -1.15}, {"member": "Σ9 (221)[1-10] symmetric tilt boundary", "note": "At the boundary its lowest form is Ru on Al and an empty site of Ru, which in r²SCAN is 0.08 eV under the lowest listed one with no antisite. In the perfect crystal its lowest form is Ru on Al and an empty site of Ru, which in r²SCAN is 0.76 eV under the lowest listed one with no antisite. For the Al vacancy, in the perfect crystal: the final single point at its lowest form is magnetic, which lowers it by 0.44 eV in r²SCAN, 0.11 eV in PBEsol and 0.19 eV in RPBE, and it wasn't relaxed in that state. For the Al vacancy, in the perfect crystal: the final single point at its highest point in any direction is magnetic, which lowers it by 0.10 eV in r²SCAN, and it wasn't relaxed in that state.", "r²SCAN": -1.14, "PBEsol": -1.22, "RPBE": -1.14}], "agreement": {"margin": 0.05, "all methods": {"on_each_member's_sign": {"agree": 6, "disagree": 0}, "on_each_pair's_order": {"agree": 6, "disagree": 2, "too_close_to_tell": 7}}, "PBEsol against r²SCAN": {"on_each_member's_sign": {"agree": 6, "disagree": 0}, "on_each_pair's_order": {"agree": 6, "disagree": 2, "too_close_to_tell": 7}, "mean_difference": -0.0917, "mean_absolute_difference_as_percent_of_the_mean_size": 8.3, "mean_absolute_difference_in_changes_between_members_as_percent_of_their_mean_size": 63.2}, "RPBE against r²SCAN": {"on_each_member's_sign": {"agree": 6, "disagree": 0}, "on_each_pair's_order": {"agree": 9, "disagree": 0, "too_close_to_tell": 6}, "mean_difference": 0.0267, "mean_absolute_difference_as_percent_of_the_mean_size": 3.4, "mean_absolute_difference_in_changes_between_members_as_percent_of_their_mean_size": 36.0}}}, {"quantity": "migration barrier in the easiest direction less the perfect crystal's, in eV", "methods_and_checks": ["r²SCAN forms and saddles in the DFT code, from a learned potential's search, with the other methods as single points on those structures, scaled to their own lattices. They're at 0 K, with one defect in a small periodic cell. Each migration barrier counts from the lowest state in its own cell, so a boundary that binds the mover can have a higher one than the crystal and still carry more. A migration barrier leaves out the cost of forming the defect. Antisites weren't sought beside a guest, while one of the host's own defects stands for any small group that was found with that atom less or more. Too few measurements could be compared to pass or fail our migration barriers in conducting compounds. The mean error of r²SCAN was 1.56 eV for 3 loosely measured activation energies of guests in films of TiN (205% of their size, with all of ours too high). Such measurements disagree widely, and a film may have open gaps between its grains."], "members": [{"member": "Σ3 (112)[1-10] symmetric tilt boundary", "note": "At the boundary its lowest form is Ru on Al and an empty site of Ru, which in r²SCAN is 1.30 eV under the lowest listed one with no antisite. In the perfect crystal its lowest form is Ru on Al and an empty site of Ru, which in r²SCAN is 0.76 eV under the lowest listed one with no antisite. For the Al vacancy, in the perfect crystal: the final single point at its lowest form is magnetic, which lowers it by 0.44 eV in r²SCAN, 0.11 eV in PBEsol and 0.19 eV in RPBE, and it wasn't relaxed in that state. For the Al vacancy, in the perfect crystal: the final single point at its highest point in any direction is magnetic, which lowers it by 0.10 eV in r²SCAN, and it wasn't relaxed in that state.", "r²SCAN": 0.42, "PBEsol": 0.37, "RPBE": 0.32}, {"member": "Σ5 (210)[001] symmetric tilt boundary", "note": "At the boundary its lowest form is Ru on Al and an empty site of Ru, which in r²SCAN is 0.52 eV under the lowest listed one with no antisite. In the perfect crystal its lowest form is Ru on Al and an empty site of Ru, which in r²SCAN is 0.76 eV under the lowest listed one with no antisite. For the Al vacancy, in the perfect crystal: the final single point at its lowest form is magnetic, which lowers it by 0.44 eV in r²SCAN, 0.11 eV in PBEsol and 0.19 eV in RPBE, and it wasn't relaxed in that state. For the Al vacancy, in the perfect crystal: the final single point at its highest point in any direction is magnetic, which lowers it by 0.10 eV in r²SCAN, and it wasn't relaxed in that state.", "r²SCAN": -1.03, "PBEsol": -1.13, "RPBE": -1.13}, {"member": "Σ5 (310)[001] symmetric tilt boundary", "note": "At the boundary its lowest form is Ru on Al and an empty site of Ru, which in r²SCAN is 0.07 eV under the lowest listed one with no antisite. In the perfect crystal its lowest form is Ru on Al and an empty site of Ru, which in r²SCAN is 0.76 eV under the lowest listed one with no antisite. For the Al vacancy, in the perfect crystal: the final single point at its lowest form is magnetic, which lowers it by 0.44 eV in r²SCAN, 0.11 eV in PBEsol and 0.19 eV in RPBE, and it wasn't relaxed in that state. For the Al vacancy, in the perfect crystal: the final single point at its highest point in any direction is magnetic, which lowers it by 0.10 eV in r²SCAN, and it wasn't relaxed in that state.", "r²SCAN": -2.16, "PBEsol": -2.43, "RPBE": -2.18}, {"member": "Σ7 (321)[-111] symmetric tilt boundary", "note": "At the boundary its lowest form is Ru on Al and an empty site of Ru, which in r²SCAN is 0.50 eV under the lowest listed one with no antisite. In the perfect crystal its lowest form is Ru on Al and an empty site of Ru, which in r²SCAN is 0.76 eV under the lowest listed one with no antisite. For the Al vacancy, in the perfect crystal: the final single point at its lowest form is magnetic, which lowers it by 0.44 eV in r²SCAN, 0.11 eV in PBEsol and 0.19 eV in RPBE, and it wasn't relaxed in that state. For the Al vacancy, in the perfect crystal: the final single point at its highest point in any direction is magnetic, which lowers it by 0.10 eV in r²SCAN, and it wasn't relaxed in that state.", "r²SCAN": 0.02, "PBEsol": 0.07, "RPBE": 0.0}, {"member": "Σ3 (111)[1-10] symmetric tilt boundary", "note": "At the boundary its lowest form is Ru on Al and an empty site of Ru, which in r²SCAN is 0.16 eV under the lowest listed one with no antisite. In the perfect crystal its lowest form is Ru on Al and an empty site of Ru, which in r²SCAN is 0.76 eV under the lowest listed one with no antisite. For the Al vacancy, in the perfect crystal: the final single point at its lowest form is magnetic, which lowers it by 0.44 eV in r²SCAN, 0.11 eV in PBEsol and 0.19 eV in RPBE, and it wasn't relaxed in that state. For the Al vacancy, in the perfect crystal: the final single point at its highest point in any direction is magnetic, which lowers it by 0.10 eV in r²SCAN, and it wasn't relaxed in that state.", "r²SCAN": -0.55, "PBEsol": -0.36, "RPBE": -0.51}, {"member": "Σ9 (221)[1-10] symmetric tilt boundary", "note": "At the boundary its lowest form is Ru on Al and an empty site of Ru, which in r²SCAN is 0.08 eV under the lowest listed one with no antisite. In the perfect crystal its lowest form is Ru on Al and an empty site of Ru, which in r²SCAN is 0.76 eV under the lowest listed one with no antisite. For the Al vacancy, in the perfect crystal: the final single point at its lowest form is magnetic, which lowers it by 0.44 eV in r²SCAN, 0.11 eV in PBEsol and 0.19 eV in RPBE, and it wasn't relaxed in that state. For the Al vacancy, in the perfect crystal: the final single point at its highest point in any direction is magnetic, which lowers it by 0.10 eV in r²SCAN, and it wasn't relaxed in that state.", "r²SCAN": -0.99, "PBEsol": -1.03, "RPBE": -0.99}], "agreement": {"margin": 0.05, "all methods": {"on_each_member's_sign": {"agree": 5, "disagree": 0, "too_close_to_tell": 1}, "on_each_pair's_order": {"agree": 14, "disagree": 0, "too_close_to_tell": 1}}, "PBEsol against r²SCAN": {"on_each_member's_sign": {"agree": 5, "disagree": 0, "too_close_to_tell": 1}, "on_each_pair's_order": {"agree": 14, "disagree": 0, "too_close_to_tell": 1}, "mean_difference": -0.0367, "mean_absolute_difference_as_percent_of_the_mean_size": 13.5, "mean_absolute_difference_in_changes_between_members_as_percent_of_their_mean_size": 16.7}, "RPBE against r²SCAN": {"on_each_member's_sign": {"agree": 5, "disagree": 0, "too_close_to_tell": 1}, "on_each_pair's_order": {"agree": 14, "disagree": 0, "too_close_to_tell": 1}, "mean_difference": -0.0333, "mean_absolute_difference_as_percent_of_the_mean_size": 5.4, "mean_absolute_difference_in_changes_between_members_as_percent_of_their_mean_size": 6.1}}}, {"quantity": "activation energy of that mover's dilute flux in the easiest direction less the perfect crystal's, in eV (with the segregation energy counted)", "methods_and_checks": ["r²SCAN forms and saddles in the DFT code, from a learned potential's search, with the other methods as single points on those structures, scaled to their own lattices. They're at 0 K, with one defect in a small periodic cell. Each migration barrier counts from the lowest state in its own cell, so a boundary that binds the mover can have a higher one than the crystal and still carry more. A migration barrier leaves out the cost of forming the defect. Antisites weren't sought beside a guest, while one of the host's own defects stands for any small group that was found with that atom less or more. Too few measurements could be compared to pass or fail our migration barriers in conducting compounds. The mean error of r²SCAN was 1.56 eV for 3 loosely measured activation energies of guests in films of TiN (205% of their size, with all of ours too high). Such measurements disagree widely, and a film may have open gaps between its grains. "], "members": [{"member": "Σ3 (112)[1-10] symmetric tilt boundary", "note": "At the boundary its lowest form is Ru on Al and an empty site of Ru, which in r²SCAN is 1.30 eV under the lowest listed one with no antisite. In the perfect crystal its lowest form is Ru on Al and an empty site of Ru, which in r²SCAN is 0.76 eV under the lowest listed one with no antisite. For the Al vacancy, in the perfect crystal: the final single point at its lowest form is magnetic, which lowers it by 0.44 eV in r²SCAN, 0.11 eV in PBEsol and 0.19 eV in RPBE, and it wasn't relaxed in that state. For the Al vacancy, in the perfect crystal: the final single point at its highest point in any direction is magnetic, which lowers it by 0.10 eV in r²SCAN, and it wasn't relaxed in that state.", "r²SCAN": -0.76, "PBEsol": -0.84, "RPBE": -0.79}, {"member": "Σ5 (210)[001] symmetric tilt boundary", "note": "At the boundary its lowest form is Ru on Al and an empty site of Ru, which in r²SCAN is 0.52 eV under the lowest listed one with no antisite. In the perfect crystal its lowest form is Ru on Al and an empty site of Ru, which in r²SCAN is 0.76 eV under the lowest listed one with no antisite. For the Al vacancy, in the perfect crystal: the final single point at its lowest form is magnetic, which lowers it by 0.44 eV in r²SCAN, 0.11 eV in PBEsol and 0.19 eV in RPBE, and it wasn't relaxed in that state. For the Al vacancy, in the perfect crystal: the final single point at its highest point in any direction is magnetic, which lowers it by 0.10 eV in r²SCAN, and it wasn't relaxed in that state.", "r²SCAN": -2.06, "PBEsol": -2.32, "RPBE": -2.16}, {"member": "Σ5 (310)[001] symmetric tilt boundary", "note": "At the boundary its lowest form is Ru on Al and an empty site of Ru, which in r²SCAN is 0.07 eV under the lowest listed one with no antisite. In the perfect crystal its lowest form is Ru on Al and an empty site of Ru, which in r²SCAN is 0.76 eV under the lowest listed one with no antisite. For the Al vacancy, in the perfect crystal: the final single point at its lowest form is magnetic, which lowers it by 0.44 eV in r²SCAN, 0.11 eV in PBEsol and 0.19 eV in RPBE, and it wasn't relaxed in that state. For the Al vacancy, in the perfect crystal: the final single point at its highest point in any direction is magnetic, which lowers it by 0.10 eV in r²SCAN, and it wasn't relaxed in that state.", "r²SCAN": -3.3, "PBEsol": -3.55, "RPBE": -3.29}, {"member": "Σ7 (321)[-111] symmetric tilt boundary", "note": "At the boundary its lowest form is Ru on Al and an empty site of Ru, which in r²SCAN is 0.50 eV under the lowest listed one with no antisite. In the perfect crystal its lowest form is Ru on Al and an empty site of Ru, which in r²SCAN is 0.76 eV under the lowest listed one with no antisite. For the Al vacancy, in the perfect crystal: the final single point at its lowest form is magnetic, which lowers it by 0.44 eV in r²SCAN, 0.11 eV in PBEsol and 0.19 eV in RPBE, and it wasn't relaxed in that state. For the Al vacancy, in the perfect crystal: the final single point at its highest point in any direction is magnetic, which lowers it by 0.10 eV in r²SCAN, and it wasn't relaxed in that state.", "r²SCAN": -1.49, "PBEsol": -1.51, "RPBE": -1.42}, {"member": "Σ3 (111)[1-10] symmetric tilt boundary", "note": "At the boundary its lowest form is Ru on Al and an empty site of Ru, which in r²SCAN is 0.16 eV under the lowest listed one with no antisite. In the perfect crystal its lowest form is Ru on Al and an empty site of Ru, which in r²SCAN is 0.76 eV under the lowest listed one with no antisite. For the Al vacancy, in the perfect crystal: the final single point at its lowest form is magnetic, which lowers it by 0.44 eV in r²SCAN, 0.11 eV in PBEsol and 0.19 eV in RPBE, and it wasn't relaxed in that state. For the Al vacancy, in the perfect crystal: the final single point at its highest point in any direction is magnetic, which lowers it by 0.10 eV in r²SCAN, and it wasn't relaxed in that state.", "r²SCAN": -1.66, "PBEsol": -1.7, "RPBE": -1.66}, {"member": "Σ9 (221)[1-10] symmetric tilt boundary", "note": "At the boundary its lowest form is Ru on Al and an empty site of Ru, which in r²SCAN is 0.08 eV under the lowest listed one with no antisite. In the perfect crystal its lowest form is Ru on Al and an empty site of Ru, which in r²SCAN is 0.76 eV under the lowest listed one with no antisite. For the Al vacancy, in the perfect crystal: the final single point at its lowest form is magnetic, which lowers it by 0.44 eV in r²SCAN, 0.11 eV in PBEsol and 0.19 eV in RPBE, and it wasn't relaxed in that state. For the Al vacancy, in the perfect crystal: the final single point at its highest point in any direction is magnetic, which lowers it by 0.10 eV in r²SCAN, and it wasn't relaxed in that state.", "r²SCAN": -2.13, "PBEsol": -2.24, "RPBE": -2.13}], "agreement": {"margin": 0.05, "all methods": {"on_each_member's_sign": {"agree": 6, "disagree": 0}, "on_each_pair's_order": {"agree": 14, "disagree": 1}}, "PBEsol against r²SCAN": {"on_each_member's_sign": {"agree": 6, "disagree": 0}, "on_each_pair's_order": {"agree": 14, "disagree": 1}, "mean_difference": -0.127, "mean_absolute_difference_as_percent_of_the_mean_size": 6.7, "mean_absolute_difference_in_changes_between_members_as_percent_of_their_mean_size": 12.4}, "RPBE against r²SCAN": {"on_each_member's_sign": {"agree": 6, "disagree": 0}, "on_each_pair's_order": {"agree": 14, "disagree": 0, "too_close_to_tell": 1}, "mean_difference": -0.00833, "mean_absolute_difference_as_percent_of_the_mean_size": 1.8, "mean_absolute_difference_in_changes_between_members_as_percent_of_their_mean_size": 6.5}}}]}